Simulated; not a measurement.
{"material": "P2₁/m ZrSe₃(001) on C2/m Al₂O₃(100)", "family": "junctions of semiconductors and insulators", "design": {"substrate": "Al2O3 C2/m", "film": "ZrSe3", "fit": 1}, "method": "One abrupt interface between two stoichiometric slabs in vacuum, at 0 K, with the film strained to the substrate. Indices are on the axes of each space group's standard setting. Each crystal was relaxed beforehand in r²SCAN+rVV10 in VASP. The learned potential PET-MAD ranked its faces and endings, and with D3 chose the arrangement, and but for magnetic metals and some other magnets set the film's thinning and inner displacements and each slab's far face, which DFT holds as they are. r²SCAN+rVV10 in our DFT code (PAW, 480 eV, dipole correction) relaxed up to 6 Å on each side of the interface, and the same atoms of each slab alone, for up to three pairs of endings. The values are those of the pair with the highest work of separation less the cost of its two cuts, which is the potential's less what the bare slabs gain in DFT. Band edges are those of the unstrained bulk crystals in HSE06, plus any spin–orbit shift from r²SCAN in VASP, lined up by the atoms' potentials in each slab's middle, and followed to the interface along any field there.", "check_against_measurements": {"summary": "The valence offsets were compared with published measurements on 103 pairs, whatever face was measured, and the conduction offsets on 40, many of them derived from measured gaps. They were 0.91 and 0.93 eV off (root mean square). Half of the valence offsets were within 0.38 eV, but 19 missed by over 1 eV, and the worst by 3.9 eV. Sorted afterwards, those with a face that is said to be made neutral by a partly filled plane, or with a warning of a field, did no better than predicting no change, and those with a gap of over 6 eV were about 1.2 eV off. The work and the dipole are unchecked. About a fifth of the library was added after this comparison: most of its magnets, ordered alloys and semimetals, every crystal of over 24 atoms, and those with Pr, Nd or a noble gas.", "properties": {"valence offset": {"bar": "missed, with a mean error in a change of 0.92 eV, against a bar of 0.35 and 1.76 for predicting no change", "least_change_taken_as_resolved": "0.95 eV"}, "conduction offset": {"bar": "missed, with a mean error in a change of 0.70 eV, against a bar of 0.35 and 1.42 for predicting no change", "least_change_taken_as_resolved": "0.95 eV"}}}, "known_limit": "Our DFT code often warns that a k-mesh, which is shifted off Γ, lacks the crystal's symmetry. For 107 bulk crystals with that warning, the HSE06 gaps were within 0.1 eV of VASP's. Its effect on the slabs is untested.", "warnings": ["Nothing tests how far the two crystals would react in time, or whether this interface could be grown. Other faces, endings or oxygen contents can give very different values."], "substrate": {"formula": "Al2O3", "space_group": "C2/m", "lattice_lengths_A": [11.754, 2.903, 5.61], "face": "(100)", "cells_in_the_ending": 1, "outer_planes_before_relaxing": "AlO₂, Al at 0.9 Å, O₂ at 2.0 Å", "on_the_relaxed_bare_face": "each element's outermost atom lies at a depth of 0.0 Å for O and 0.3 Å for Al", "hse06_gap_eV": 6.64, "r2scan_rvv10_gap_without_spin_orbit_coupling_eV": 5.57, "spin_orbit_coupling_included": false, "bare_ionisation_energy_eV": 7.94, "bare_electron_affinity_eV": 1.3}, "film": {"formula": "ZrSe3", "space_group": "P2_1/m", "lattice_lengths_A": [5.418, 3.761, 9.544], "face": "(001)", "cells_in_the_ending": 1, "outer_planes_before_relaxing": "Se₂, Zr at 1.7 Å, Se at 2.6 Å", "on_the_relaxed_bare_face": "each element's outermost atom lies at a depth of 0.0 Å for Se and 1.6 Å for Zr", "note": "The lattice lengths are the unstrained crystal's, and the bare levels the strained film's.", "hse06_gap_eV": 0.95, "r2scan_rvv10_gap_without_spin_orbit_coupling_eV": 0.56, "spin_orbit_coupling_included": true, "bare_ionisation_energy_eV": 5.79, "bare_electron_affinity_eV": 4.85}, "fit": "3 cells of ZrSe₃(001) on 4 of Al₂O₃(100), with [100] along [001], in 65.1 Å² and 232 atoms; the film is strained by +3.5% and +2.9% in the plane and −1.4% along its normal", "values": {"valence_offset_eV": 1.95, "conduction_offset_eV": -3.74, "work_of_separation_J_per_m2": 0.33, "shortest_distance_across_A": 3.25, "interface_dipole_eV": -0.19, "alignment": "straddling (type I), with the lower conduction edge in ZrSe₃ and the higher valence edge in ZrSe₃"}, "standard_errors": {}, "definitions": {"valence_offset_eV": "The film's valence edge less the substrate's.", "conduction_offset_eV": "The film's conduction edge less the substrate's.", "work_of_separation_J_per_m2": "The energy to part the interface into two relaxed slabs, with the film still strained.", "shortest_distance_across_A": "The shortest distance between an atom of the substrate and one of the film.", "interface_dipole_eV": "How far joining raises the film's levels against the substrate's, from where a common vacuum level puts them."}, "search": ["the learned potential PET-MAD, with D3's dispersion, relaxed 32 placings, and has a work of separation of 0.32 J/m² for this one", "Al₂O₃ ends, before relaxing and in one cell of its face, in AlO₂, Al at 0.9 Å, O₂ at 2.0 Å", "ZrSe₃ ends, before relaxing and in one cell of its face, in Se₂, Zr at 1.7 Å, Se at 2.6 Å"], "other_endings": [], "bonding": "shortest distance across 3.25 Å (Se–Al, the film's atom first); contacts within 1.17 times their covalent radii and 0.7 Å of both atoms' shortest: none", "structure": {"cell_A": [[0.0, 5.61, 0.0], [-11.611, 0.0, 0.0], [0.0, 0.0, 64.0]], "symbols": "O O Al Al O O Al Al O O O O Al Al O O Al Al O O O O Al Al O O Al Al O O O O Al Al O O Al Al O O O O Al Al O O Al Al O O O O Al Al O O Al Al O O O O Al Al O O Al Al O O O O Al Al O O Al Al O O O O Al Al O O Al Al O O O O Al Al O O Al Al O O O O Al Al O O Al Al O O O O Al Al O O Al Al O O O O Al Al O O Al Al O O O O Al Al O O Al Al O O O O Al Al O O Al Al O O O O Al Al O O Al Al O O Se Se Zr Se Se Zr Se Se Se Se Zr Se Se Zr Se Se Se Se Zr Se Se Zr Se Se Se Se Zr Se Se Zr Se Se Se Se Zr Se Se Zr Se Se Se Se Zr Se Se Zr Se Se Se Se Zr Se Se Zr Se Se Se Se Zr Se Se Zr Se Se Se Se Zr Se Se Zr Se Se", "substrate_atoms": 160, "positions_from_the_learned_potential_A": [[-7.26, 1.14, 7.61], [-7.26, 4.31, 7.64], [-8.71, 5.53, 7.87], [-7.26, 2.72, 8.45], [-8.71, 2.7, 9.47], [-8.71, 5.56, 9.69], [-7.26, 5.52, 10.66], [-8.71, 2.8, 11.35], [-7.26, 3.97, 11.44], [-7.26, 1.45, 11.55], [-8.71, 2.64, 13.29], [-5.81, 0.11, 13.42], [-7.26, 1.28, 13.46], [-8.71, 4.16, 14.23], [-7.26, 4.11, 15.21], [-7.26, 1.41, 15.32], [-8.71, 1.36, 16.31], [-7.26, 4.23, 17.07], [-8.71, 5.41, 17.12], [-5.81, 2.88, 17.24], [-7.26, 4.06, 19.0], [-7.26, 1.53, 19.12], [-8.71, 2.71, 19.17], [-7.26, 5.59, 19.93], [-8.71, 5.54, 20.92], [-8.71, 2.83, 21.03], [-7.26, 2.78, 22.01], [-8.71, 0.05, 22.78], [-7.26, 1.23, 22.82], [-7.26, 4.31, 22.95], [-8.7, 5.49, 24.69], [-5.8, 2.97, 24.81], [-7.25, 4.15, 24.89], [-8.69, 1.42, 25.59], [-7.25, 1.38, 26.58], [-7.25, 4.24, 26.78], [-5.8, 4.22, 27.8], [-7.26, 1.41, 28.41], [-5.8, 2.64, 28.63], [-5.8, 0.18, 28.66], [-4.35, 1.14, 7.61], [-4.35, 4.31, 7.64], [-5.81, 5.53, 7.87], [-4.35, 2.72, 8.45], [-5.81, 2.7, 9.47], [-5.8, 5.56, 9.69], [-4.35, 5.52, 10.66], [-5.8, 2.8, 11.35], [-4.35, 3.97, 11.44], [-4.35, 1.45, 11.55], [-5.81, 2.64, 13.29], [-2.9, 0.11, 13.42], [-4.35, 1.28, 13.46], [-5.81, 4.16, 14.23], [-4.35, 4.11, 15.21], [-4.35, 1.41, 15.32], [-5.81, 1.36, 16.31], [-4.35, 4.23, 17.07], [-5.81, 5.41, 17.12], [-2.9, 2.88, 17.24], [-4.35, 4.06, 19.0], [-4.35, 1.53, 19.12], [-5.81, 2.71, 19.17], [-4.35, 5.59, 19.93], [-5.81, 5.54, 20.92], [-5.81, 2.83, 21.03], [-4.35, 2.78, 22.01], [-5.81, 0.05, 22.78], [-4.35, 1.23, 22.82], [-4.35, 4.31, 22.95], [-5.8, 5.49, 24.7], [-2.91, 2.97, 24.8], [-4.36, 4.14, 24.89], [-5.8, 1.42, 25.61], [-4.35, 1.38, 26.58], [-4.36, 4.24, 26.78], [-2.9, 4.22, 27.78], [-4.35, 1.41, 28.41], [-2.88, 2.64, 28.59], [-2.88, 0.18, 28.63], [-1.45, 1.14, 7.61], [-1.45, 4.31, 7.64], [-2.9, 5.53, 7.87], [-1.45, 2.72, 8.45], [-2.9, 2.7, 9.47], [-2.9, 5.56, 9.69], [-1.45, 5.52, 10.66], [-2.9, 2.8, 11.35], [-1.45, 3.97, 11.44], [-1.45, 1.45, 11.55], [-2.9, 2.64, 13.29], [-0.0, 0.11, 13.42], [-1.45, 1.28, 13.46], [-2.9, 4.16, 14.23], [-1.45, 4.11, 15.21], [-1.45, 1.41, 15.32], [-2.9, 1.36, 16.31], [-1.45, 4.23, 17.07], [-2.9, 5.41, 17.12], [-0.0, 2.88, 17.24], [-1.45, 4.06, 19.0], [-1.45, 1.53, 19.12], [-2.9, 2.71, 19.17], [-1.45, 5.59, 19.93], [-2.9, 5.54, 20.92], [-2.9, 2.83, 21.03], [-1.45, 2.78, 22.01], [-2.9, 0.05, 22.78], [-1.45, 1.23, 22.82], [-1.45, 4.31, 22.95], [-2.91, 5.49, 24.69], [-11.61, 2.98, 24.79], [-1.45, 4.14, 24.88], [-2.91, 1.42, 25.59], [-1.45, 1.38, 26.54], [-1.45, 4.24, 26.76], [-11.61, 4.22, 27.76], [-1.45, 1.41, 28.35], [-11.61, 2.63, 28.55], [-11.61, 0.18, 28.6], [-10.16, 1.14, 7.61], [-10.16, 4.31, 7.64], [-11.61, 5.53, 7.87], [-10.16, 2.72, 8.45], [-11.61, 2.7, 9.47], [-11.61, 5.56, 9.69], [-10.16, 5.52, 10.66], [-11.61, 2.8, 11.35], [-10.16, 3.97, 11.44], [-10.16, 1.45, 11.55], [-11.61, 2.64, 13.29], [-8.71, 0.11, 13.42], [-10.16, 1.28, 13.46], [0.0, 4.16, 14.23], [-10.16, 4.11, 15.21], [-10.16, 1.41, 15.32], [0.0, 1.36, 16.31], [-10.16, 4.23, 17.07], [0.0, 5.41, 17.12], [-8.71, 2.88, 17.24], [-10.16, 4.06, 19.0], [-10.16, 1.53, 19.12], [0.0, 2.71, 19.17], [-10.16, 5.59, 19.93], [0.0, 5.54, 20.92], [0.0, 2.83, 21.03], [-10.16, 2.78, 22.01], [0.0, 0.05, 22.78], [-10.16, 1.23, 22.82], [-10.16, 4.31, 22.95], [-11.61, 5.49, 24.69], [-8.7, 2.97, 24.8], [-10.16, 4.14, 24.88], [-11.61, 1.42, 25.57], [-10.16, 1.38, 26.54], [-10.15, 4.24, 26.76], [-8.71, 4.22, 27.78], [-10.16, 1.4, 28.35], [-8.73, 2.64, 28.59], [-8.72, 0.18, 28.63], [-5.79, 3.72, 56.39], [-5.8, 1.38, 56.37], [-7.73, 2.56, 54.77], [-7.73, 5.36, 53.82], [-5.79, 2.56, 52.82], [-5.79, 5.36, 51.88], [-7.73, 0.94, 50.3], [-7.73, 4.21, 50.24], [-5.79, 2.43, 47.08], [-5.79, 0.08, 47.02], [-7.73, 1.28, 45.44], [-7.73, 4.08, 44.5], [-5.79, 1.28, 43.49], [-5.79, 4.08, 42.55], [-7.73, 5.28, 40.97], [-7.73, 2.93, 40.92], [-5.79, 1.16, 37.75], [-5.79, 4.42, 37.69], [-7.73, 0.0, 36.11], [-7.73, 2.8, 35.17], [-5.79, 0.01, 34.17], [-5.79, 2.82, 33.23], [-7.74, 3.98, 31.64], [-7.68, 1.65, 31.59], [-9.66, 3.72, 56.39], [-9.67, 1.38, 56.37], [-11.6, 2.56, 54.77], [-11.6, 5.36, 53.82], [-9.66, 2.56, 52.82], [-9.66, 5.36, 51.88], [-11.6, 0.94, 50.3], [-11.6, 4.21, 50.24], [-9.66, 2.43, 47.08], [-9.66, 0.08, 47.02], [-11.6, 1.28, 45.44], [-11.6, 4.08, 44.5], [-9.66, 1.28, 43.49], [-9.66, 4.08, 42.55], [-11.6, 5.28, 40.97], [-11.6, 2.93, 40.92], [-9.66, 1.16, 37.75], [-9.66, 4.42, 37.69], [-11.6, 0.0, 36.11], [-11.6, 2.81, 35.17], [-9.66, 0.01, 34.17], [-9.66, 2.8, 33.23], [-11.61, 3.96, 31.64], [-11.59, 1.62, 31.66], [-1.92, 3.72, 56.39], [-1.93, 1.38, 56.37], [-3.86, 2.56, 54.77], [-3.86, 5.36, 53.82], [-1.92, 2.56, 52.82], [-1.92, 5.36, 51.88], [-3.86, 0.94, 50.3], [-3.86, 4.21, 50.24], [-1.92, 2.43, 47.08], [-1.92, 0.08, 47.02], [-3.86, 1.28, 45.44], [-3.86, 4.08, 44.5], [-1.92, 1.28, 43.49], [-1.92, 4.08, 42.55], [-3.86, 5.28, 40.97], [-3.86, 2.93, 40.92], [-1.92, 1.16, 37.75], [-1.92, 4.42, 37.69], [-3.86, 0.0, 36.11], [-3.85, 2.8, 35.17], [-1.92, 0.01, 34.17], [-1.93, 2.8, 33.22], [-3.86, 3.98, 31.64], [-3.89, 1.65, 31.6]], "relaxed_positions_A": [[-7.26, 1.14, 7.61], [-7.26, 4.31, 7.64], [-8.71, 5.53, 7.87], [-7.26, 2.72, 8.45], [-8.71, 2.7, 9.47], [-8.71, 5.56, 9.69], [-7.26, 5.52, 10.66], [-8.71, 2.8, 11.35], [-7.26, 3.97, 11.44], [-7.26, 1.45, 11.55], [-8.71, 2.64, 13.29], [-5.81, 0.11, 13.42], [-7.26, 1.28, 13.46], [-8.71, 4.16, 14.23], [-7.26, 4.11, 15.21], [-7.26, 1.41, 15.32], [-8.71, 1.36, 16.31], [-7.26, 4.23, 17.07], [-8.71, 5.41, 17.12], [-5.81, 2.88, 17.24], [-7.26, 4.06, 19.0], [-7.26, 1.53, 19.12], [-8.71, 2.71, 19.17], [-7.26, 5.59, 19.93], [-8.71, 5.54, 20.92], [-8.71, 2.83, 21.03], [-7.26, 2.78, 22.01], [-8.71, 0.05, 22.78], [-7.26, 1.23, 22.82], [-7.26, 4.31, 22.95], [-8.7, 5.49, 24.7], [-5.81, 2.97, 24.82], [-7.25, 4.14, 24.89], [-8.7, 1.42, 25.59], [-7.26, 1.38, 26.58], [-7.25, 4.24, 26.78], [-5.8, 4.22, 27.8], [-7.26, 1.4, 28.41], [-5.8, 2.63, 28.62], [-5.8, 0.18, 28.65], [-4.35, 1.14, 7.61], [-4.35, 4.31, 7.64], [-5.81, 5.53, 7.87], [-4.35, 2.72, 8.45], [-5.81, 2.7, 9.47], [-5.8, 5.56, 9.69], [-4.35, 5.52, 10.66], [-5.8, 2.8, 11.35], [-4.35, 3.97, 11.44], [-4.35, 1.45, 11.55], [-5.81, 2.64, 13.29], [-2.9, 0.11, 13.42], [-4.35, 1.28, 13.46], [-5.81, 4.16, 14.23], [-4.35, 4.11, 15.21], [-4.35, 1.41, 15.32], [-5.81, 1.36, 16.31], [-4.35, 4.23, 17.07], [-5.81, 5.41, 17.12], [-2.9, 2.88, 17.24], [-4.35, 4.06, 19.0], [-4.35, 1.53, 19.12], [-5.81, 2.71, 19.17], [-4.35, 5.59, 19.93], [-5.81, 5.54, 20.92], [-5.81, 2.83, 21.03], [-4.35, 2.78, 22.01], [-5.81, 0.05, 22.78], [-4.35, 1.23, 22.82], [-4.35, 4.31, 22.95], [-5.81, 5.49, 24.71], [-2.91, 2.97, 24.81], [-4.36, 4.14, 24.89], [-5.8, 1.42, 25.61], [-4.35, 1.38, 26.58], [-4.36, 4.24, 26.78], [-2.9, 4.22, 27.78], [-4.35, 1.4, 28.4], [-2.89, 2.63, 28.59], [-2.89, 0.18, 28.63], [-1.45, 1.14, 7.61], [-1.45, 4.31, 7.64], [-2.9, 5.53, 7.87], [-1.45, 2.72, 8.45], [-2.9, 2.7, 9.47], [-2.9, 5.56, 9.69], [-1.45, 5.52, 10.66], [-2.9, 2.8, 11.35], [-1.45, 3.97, 11.44], [-1.45, 1.45, 11.55], [-2.9, 2.64, 13.29], [0.0, 0.11, 13.42], [-1.45, 1.28, 13.46], [-2.9, 4.16, 14.23], [-1.45, 4.11, 15.21], [-1.45, 1.41, 15.32], [-2.9, 1.36, 16.31], [-1.45, 4.23, 17.07], [-2.9, 5.41, 17.12], [0.0, 2.88, 17.24], [-1.45, 4.06, 19.0], [-1.45, 1.53, 19.12], [-2.9, 2.71, 19.17], [-1.45, 5.59, 19.93], [-2.9, 5.54, 20.92], [-2.9, 2.83, 21.03], [-1.45, 2.78, 22.01], [-2.9, 0.05, 22.78], [-1.45, 1.23, 22.82], [-1.45, 4.31, 22.95], [-2.91, 5.49, 24.7], [-11.61, 2.98, 24.81], [-1.45, 4.14, 24.88], [-2.91, 1.42, 25.59], [-1.45, 1.38, 26.54], [-1.45, 4.24, 26.76], [-11.61, 4.22, 27.76], [-1.45, 1.4, 28.36], [-11.61, 2.63, 28.56], [-11.61, 0.18, 28.6], [-10.16, 1.14, 7.61], [-10.16, 4.31, 7.64], [-11.61, 5.53, 7.87], [-10.16, 2.72, 8.45], [-11.61, 2.7, 9.47], [-11.61, 5.56, 9.69], [-10.16, 5.52, 10.66], [-11.61, 2.8, 11.35], [-10.16, 3.97, 11.44], [-10.16, 1.45, 11.55], [-11.61, 2.64, 13.29], [-8.71, 0.11, 13.42], [-10.16, 1.28, 13.46], [0.0, 4.16, 14.23], [-10.16, 4.11, 15.21], [-10.16, 1.41, 15.32], [0.0, 1.36, 16.31], [-10.16, 4.23, 17.07], [0.0, 5.41, 17.12], [-8.71, 2.88, 17.24], [-10.16, 4.06, 19.0], [-10.16, 1.53, 19.12], [0.0, 2.71, 19.17], [-10.16, 5.59, 19.93], [0.0, 5.54, 20.92], [0.0, 2.83, 21.03], [-10.16, 2.78, 22.01], [0.0, 0.05, 22.78], [-10.16, 1.23, 22.82], [-10.16, 4.31, 22.95], [-11.61, 5.48, 24.69], [-8.7, 2.97, 24.81], [-10.16, 4.14, 24.88], [-11.61, 1.42, 25.58], [-10.16, 1.38, 26.55], [-10.16, 4.24, 26.76], [-8.71, 4.22, 27.78], [-10.16, 1.4, 28.36], [-8.72, 2.63, 28.59], [-8.72, 0.18, 28.63], [-5.79, 3.73, 56.39], [-5.8, 1.39, 56.37], [-7.73, 2.56, 54.78], [-7.73, 5.36, 53.83], [-5.79, 2.57, 52.83], [-5.79, 5.37, 51.88], [-7.73, 0.95, 50.3], [-7.73, 4.21, 50.25], [-5.79, 2.44, 47.08], [-5.79, 0.09, 47.02], [-7.73, 1.29, 45.45], [-7.73, 4.09, 44.51], [-5.79, 1.29, 43.49], [-5.79, 4.09, 42.55], [-7.73, 5.28, 40.97], [-7.73, 2.94, 40.92], [-5.79, 1.16, 37.75], [-5.79, 4.42, 37.69], [-7.73, 0.01, 36.12], [-7.73, 2.81, 35.19], [-5.79, 0.02, 34.17], [-5.79, 2.83, 33.25], [-7.73, 4.0, 31.66], [-7.7, 1.65, 31.62], [-9.66, 3.73, 56.39], [-9.67, 1.39, 56.37], [-11.6, 2.56, 54.78], [-11.6, 5.36, 53.83], [-9.66, 2.57, 52.83], [-9.66, 5.37, 51.88], [-11.6, 0.95, 50.3], [-11.6, 4.21, 50.25], [-9.66, 2.44, 47.08], [-9.66, 0.09, 47.02], [-11.6, 1.29, 45.45], [-11.6, 4.09, 44.51], [-9.66, 1.29, 43.49], [-9.66, 4.09, 42.55], [-11.6, 5.28, 40.97], [-11.6, 2.94, 40.92], [-9.66, 1.16, 37.75], [-9.66, 4.42, 37.69], [-11.6, 0.01, 36.12], [-11.6, 2.82, 35.19], [-9.66, 0.01, 34.17], [-9.66, 2.81, 33.24], [-11.6, 3.98, 31.65], [-11.59, 1.63, 31.67], [-1.92, 3.73, 56.39], [-1.93, 1.39, 56.37], [-3.86, 2.56, 54.78], [-3.86, 5.36, 53.83], [-1.92, 2.57, 52.83], [-1.92, 5.37, 51.88], [-3.86, 0.95, 50.3], [-3.86, 4.21, 50.25], [-1.92, 2.44, 47.08], [-1.92, 0.09, 47.02], [-3.86, 1.29, 45.45], [-3.86, 4.09, 44.51], [-1.92, 1.29, 43.49], [-1.92, 4.09, 42.55], [-3.86, 5.28, 40.97], [-3.86, 2.94, 40.92], [-1.92, 1.16, 37.75], [-1.92, 4.42, 37.69], [-3.86, 0.01, 36.12], [-3.85, 2.81, 35.19], [-1.92, 0.01, 34.17], [-1.92, 2.81, 33.24], [-3.86, 3.99, 31.66], [-3.88, 1.65, 31.62]], "largest_force_eV_per_A": 0.022}, "run_times": ["structure search with the learned potential PET-MAD and D3 (232 atoms): 393 s on 16 vCPUs (Intel Xeon).", "r²SCAN+rVV10 potentials and edges of a bulk crystal in our DFT code, 2 runs (8 to 10 atoms): 5 to 10 s each on 16 vCPUs (AMD EPYC, Intel Xeon).", "HSE06 band edges of a bulk crystal in our DFT code, 2 runs (8 to 10 atoms): 9 to 27 s each on 16 vCPUs (AMD EPYC, Intel Xeon).", "r²SCAN+rVV10 relaxation of a slab in our DFT code, 3 runs (72 to 232 atoms): 99 to 566 s each on 16 vCPUs (AMD EPYC).", "r²SCAN+rVV10 single point of a slab in our DFT code, 3 runs (72 to 232 atoms): 61 to 295 s each on 16 vCPUs (AMD EPYC)."]}